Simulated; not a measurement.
{"material": "F-43m BP(100) on Pnma GeS(100)", "family": "junctions of semiconductors and insulators", "design": {"substrate": "GeS", "film": "BP", "fit": 1}, "method": "One abrupt interface between two stoichiometric slabs in vacuum, at 0 K, with the film strained to the substrate. Each crystal was relaxed beforehand in r²SCAN+rVV10 in VASP. The learned potential PET-MAD ranked its faces and endings, and with D3 chose the arrangement, and but for a ferromagnet set the film's thinning and inner displacements and each slab's far face, which DFT holds as they are. r²SCAN+rVV10 in our DFT code (PAW, 480 eV, dipole correction) relaxed up to 6 Å on each side of the interface, and the same atoms of each slab alone, for up to three pairs of endings. The values are those of the pair with the highest work of separation less what its two cuts cost in the potential. Band edges are those of the unstrained bulk crystals in HSE06, plus any spin–orbit shift from r²SCAN in VASP, lined up by the atoms' potentials in each slab's middle, and followed to the interface along any field there.", "check_against_measurements": {"summary": "The valence offsets were compared with published measurements on 103 pairs, whatever face was measured, and the conduction offsets on 40, many of them derived from measured gaps. They were 0.91 and 0.93 eV off (root mean square). Half of the valence offsets were within 0.38 eV, but 19 missed by over 1 eV, and the worst by 3.9 eV. Sorted afterwards, those with a face that is said to be made neutral by a partly filled plane, or with a warning of a field, did no better than predicting no change, and those with a gap of over 6 eV were about 1.2 eV off. The work and the dipole are unchecked. About a fifth of the library was added after this comparison: most of its magnets, ordered alloys and semimetals, every crystal of over 24 atoms, and those with Pr, Nd or a noble gas.", "properties": {"valence offset": {"bar": "missed, with a mean error in a change of 0.92 eV, against a bar of 0.35 and 1.76 for predicting no change", "least_change_taken_as_resolved": "0.95 eV"}, "conduction offset": {"bar": "missed, with a mean error in a change of 0.70 eV, against a bar of 0.35 and 1.42 for predicting no change", "least_change_taken_as_resolved": "0.95 eV"}}}, "known_limit": "Where a line on other endings gives only their values, their warnings weren't printed. Such an ending may have a field, charge in its bands, next to no gap or rearranged atoms, as about half of those in a test of junctions did. Our DFT code often warns that a k-mesh, which is shifted off Γ, lacks the crystal's symmetry. For 107 bulk crystals with that warning, the HSE06 gaps were within 0.1 eV of VASP's. Its effect on the slabs is untested.", "warnings": ["Nothing tests whether the two crystals would react, or whether this interface could be grown. Other faces, endings or oxygen contents can give very different values."], "caution": "Some of these results are doubtful; see the notes after them.", "substrate": {"formula": "GeS", "space_group": "Pnma", "lattice_lengths_A": [10.519, 3.602, 4.409], "face": "(100)", "cells_in_the_ending": 1, "outer_planes_before_relaxing": "GeS, GeS at 2.5 Å", "hse06_gap_eV": 1.69, "spin_orbit_coupling_included": true, "bare_ionisation_energy_eV": 5.16, "bare_electron_affinity_eV": 3.47}, "film": {"formula": "BP", "space_group": "F-43m", "lattice_lengths_A": [4.527, 4.527, 4.527], "face": "(100)", "cells_in_the_ending": 2, "outer_planes_before_relaxing": "B, P₂ at 1.1 Å, B₂ at 2.3 Å", "hse06_gap_eV": 1.95, "spin_orbit_coupling_included": false, "bare_ionisation_energy_eV": 5.3, "bare_electron_affinity_eV": 3.35}, "fit": "8 cells of BP(100) on 5 of GeS(100), with [010] along [001], in 79.4 Å² and 260 atoms; the film is strained by −0.5% and −2.6% in the plane and +0.9% along its normal", "values": {"valence_offset_eV": 0.19, "conduction_offset_eV": 0.45, "work_of_separation_J_per_m2": 2.11, "shortest_distance_across_A": 1.83, "interface_dipole_eV": 0.32, "alignment": "staggered (type II), with the lower conduction edge in GeS and the higher valence edge in BP"}, "standard_errors": {}, "definitions": {"valence_offset_eV": "The film's valence edge less the substrate's.", "conduction_offset_eV": "The film's conduction edge less the substrate's.", "work_of_separation_J_per_m2": "The energy to part the interface into two relaxed slabs, with the film still strained.", "shortest_distance_across_A": "The shortest distance between an atom of the substrate and one of the film.", "interface_dipole_eV": "How far joining raises the film's levels against the substrate's, from where a common vacuum level puts them."}, "search": ["the learned potential PET-MAD, with D3's dispersion, relaxed 32 placings of 2 pairs of endings, and has a work of separation of 2.07 J/m² for this one", "GeS ends, before relaxing and in one cell of its face, in GeS, GeS at 2.5 Å", "BP(100) is made neutral by a partly filled outer plane, and ends, before relaxing and in 2 cells of its face, in B, P₂ at 1.1 Å, B₂ at 2.3 Å"], "other_endings": ["in the same DFT with BP ending in P, B₂ at 1.1 Å, P₂ at 2.3 Å, which ranks 1.23 J/m² behind: valence offset +0.25 eV, conduction offset +0.52 eV, dipole +1.13 eV and work of separation 0.46 J/m²"], "bonding": "shortest distance across 1.83 Å (B–S, the film's atom first); contacts within 1.17 times their covalent radii and 0.7 Å of both atoms' shortest: B–S 5.0 per nm² at 1.83–1.99 Å, B–Ge 5.0 per nm² at 2.07–2.23 Å, P–Ge 10.1 per nm² at 2.29–2.41 Å", "structure": {"cell_A": [[0.0, 4.409, 0.0], [-18.01, 0.0, 0.0], [0.0, 0.0, 61.44]], "symbols": "Ge S S Ge Ge S S Ge Ge S S Ge Ge S S Ge Ge S S Ge Ge S S Ge Ge S S Ge Ge S S Ge Ge S S Ge Ge S S Ge Ge S S Ge Ge S S Ge Ge S S Ge Ge S S Ge Ge S S Ge Ge S S Ge Ge S S Ge Ge S S Ge Ge S S Ge Ge S S Ge Ge S S Ge Ge S S Ge Ge S S Ge Ge S S Ge Ge S S Ge B P P B B P P B B P P B B P P B B P P B B P P B B P P B B P P B B P P B B P P B B P P B B P P B B P P B B P P B B P P B B P P B B P P B B P P B B P P B B P P B B P P B B P P B B P P B B P P B B P P B B P P B B P P B B P P B B P P B B P P B B P P B B P P B B P P B B P P B B P P B B P P B B P P B B P P B B P P B B P P B", "substrate_atoms": 100, "positions_from_the_learned_potential_A": [[-11.71, 2.65, 6.93], [-13.51, 4.25, 7.24], [-11.7, 2.06, 9.27], [-13.5, 0.46, 9.57], [-11.71, 3.83, 12.29], [-13.51, 2.24, 12.59], [-11.71, 0.03, 14.66], [-13.51, 1.63, 14.95], [-11.71, 2.78, 17.55], [-13.51, 4.38, 17.85], [-11.71, 2.17, 19.92], [-13.51, 0.58, 20.21], [-11.71, 3.83, 22.81], [-13.51, 2.24, 23.11], [-11.71, 0.03, 25.18], [-13.51, 1.63, 25.47], [-11.35, 3.04, 27.47], [-13.66, 0.02, 28.5], [-11.54, 1.58, 30.22], [-13.39, 0.45, 30.69], [-8.11, 2.65, 6.93], [-9.9, 4.25, 7.24], [-8.1, 2.06, 9.27], [-9.9, 0.46, 9.57], [-8.1, 3.83, 12.29], [-9.91, 2.24, 12.59], [-8.1, 0.03, 14.66], [-9.91, 1.63, 14.95], [-8.1, 2.78, 17.55], [-9.91, 4.38, 17.85], [-8.1, 2.17, 19.92], [-9.91, 0.58, 20.21], [-8.1, 3.83, 22.81], [-9.91, 2.24, 23.11], [-8.1, 0.03, 25.18], [-9.91, 1.63, 25.47], [-7.93, 3.27, 28.91], [-9.73, 0.09, 28.01], [-8.5, 0.06, 31.13], [-10.82, 2.0, 32.23], [-4.5, 2.65, 6.93], [-6.3, 4.25, 7.24], [-4.5, 2.06, 9.27], [-6.3, 0.46, 9.57], [-4.5, 3.83, 12.29], [-6.3, 2.24, 12.59], [-4.5, 0.03, 14.66], [-6.3, 1.63, 14.95], [-4.5, 2.78, 17.55], [-6.3, 4.38, 17.85], [-4.5, 2.17, 19.92], [-6.3, 0.58, 20.21], [-4.5, 3.83, 22.81], [-6.3, 2.24, 23.11], [-4.5, 0.03, 25.18], [-6.3, 1.63, 25.47], [-4.44, 3.5, 28.71], [-6.27, 0.43, 28.44], [-5.43, 2.67, 31.08], [-6.93, 1.33, 32.17], [-0.9, 2.65, 6.93], [-2.7, 4.25, 7.24], [-0.9, 2.06, 9.27], [-2.7, 0.46, 9.57], [-0.9, 3.83, 12.29], [-2.7, 2.24, 12.59], [-0.9, 0.03, 14.66], [-2.7, 1.63, 14.95], [-0.9, 2.78, 17.55], [-2.7, 4.38, 17.85], [-0.9, 2.17, 19.92], [-2.7, 0.58, 20.21], [-0.9, 3.83, 22.81], [-2.7, 2.24, 23.11], [-0.9, 0.03, 25.18], [-2.7, 1.63, 25.47], [-1.05, 3.46, 28.97], [-2.81, 0.68, 29.79], [-0.62, 2.59, 31.1], [-3.1, 0.63, 32.06], [-15.31, 2.65, 6.93], [-17.11, 4.25, 7.24], [-15.31, 2.06, 9.27], [-17.11, 0.46, 9.57], [-15.31, 3.83, 12.29], [-17.11, 2.24, 12.59], [-15.31, 0.03, 14.66], [-17.11, 1.63, 14.95], [-15.31, 2.78, 17.55], [-17.11, 4.38, 17.85], [-15.31, 2.17, 19.92], [-17.11, 0.58, 20.21], [-15.31, 3.83, 22.81], [-17.11, 2.24, 23.11], [-15.31, 0.03, 25.18], [-17.11, 1.63, 25.47], [-15.66, 3.14, 28.08], [-17.09, 0.34, 28.85], [-14.9, 2.28, 31.09], [-16.54, 0.9, 32.16], [-2.48, 1.33, 54.51], [-17.22, 0.11, 54.21], [-1.23, 2.54, 54.22], [-15.98, 3.53, 53.02], [-0.22, 1.33, 53.02], [-17.11, 2.43, 51.86], [-1.35, 0.22, 51.86], [-2.47, 1.32, 50.73], [-0.22, 3.53, 50.73], [-17.11, 0.22, 49.59], [-1.35, 2.43, 49.59], [-15.98, 3.53, 48.45], [-0.22, 1.32, 48.45], [-17.11, 2.43, 47.3], [-1.35, 0.22, 47.3], [-15.98, 1.32, 46.16], [-0.22, 3.53, 46.16], [-17.11, 0.22, 45.02], [-1.35, 2.43, 45.02], [-2.48, 3.53, 43.88], [-0.22, 1.32, 43.88], [-17.11, 2.43, 42.74], [-1.35, 0.22, 42.74], [-2.48, 1.32, 41.59], [-0.22, 3.53, 41.59], [-17.11, 0.22, 40.45], [-1.35, 2.43, 40.45], [-15.98, 3.53, 39.31], [-0.22, 1.32, 39.31], [-17.1, 2.42, 38.16], [-1.34, 0.21, 38.17], [-2.47, 1.3, 37.04], [-0.22, 3.52, 37.03], [-17.12, 0.22, 35.87], [-1.36, 2.4, 35.91], [-2.42, 3.46, 34.71], [-0.29, 1.34, 34.73], [-17.15, 2.49, 33.67], [-1.33, 0.16, 33.52], [-0.03, 3.67, 32.46], [-15.98, 1.33, 54.51], [-12.72, 0.11, 54.21], [-14.74, 2.54, 54.22], [-11.48, 3.53, 53.02], [-13.73, 1.33, 53.02], [-12.61, 2.43, 51.86], [-14.86, 0.22, 51.86], [-15.98, 1.32, 50.73], [-13.73, 3.53, 50.73], [-12.61, 0.22, 49.59], [-14.86, 2.43, 49.59], [-11.48, 3.53, 48.45], [-13.73, 1.32, 48.45], [-12.61, 2.43, 47.3], [-14.86, 0.22, 47.3], [-11.48, 1.32, 46.16], [-13.73, 3.53, 46.16], [-12.61, 0.22, 45.02], [-14.86, 2.43, 45.02], [-15.98, 3.53, 43.88], [-13.73, 1.32, 43.88], [-12.61, 2.43, 42.74], [-14.86, 0.22, 42.74], [-15.98, 1.32, 41.59], [-13.73, 3.53, 41.59], [-12.61, 0.22, 40.45], [-14.86, 2.43, 40.45], [-11.48, 3.53, 39.31], [-13.73, 1.32, 39.31], [-12.61, 2.44, 38.17], [-14.86, 0.22, 38.16], [-15.98, 1.31, 37.02], [-13.73, 3.54, 37.01], [-12.63, 0.28, 35.88], [-14.84, 2.4, 35.88], [-15.95, 3.49, 34.78], [-13.73, 1.34, 34.65], [-12.65, 2.57, 33.5], [-14.87, 0.14, 33.58], [-13.88, 3.48, 32.31], [-11.48, 1.33, 54.51], [-8.22, 0.11, 54.21], [-10.24, 2.54, 54.22], [-6.98, 3.53, 53.02], [-9.23, 1.33, 53.02], [-8.1, 2.43, 51.86], [-10.35, 0.22, 51.86], [-11.48, 1.32, 50.73], [-9.23, 3.53, 50.73], [-8.1, 0.22, 49.59], [-10.35, 2.43, 49.59], [-6.98, 3.53, 48.45], [-9.23, 1.32, 48.45], [-8.1, 2.43, 47.3], [-10.35, 0.22, 47.3], [-6.98, 1.32, 46.16], [-9.23, 3.53, 46.16], [-8.1, 0.22, 45.02], [-10.35, 2.43, 45.02], [-11.48, 3.53, 43.88], [-9.23, 1.32, 43.88], [-8.1, 2.43, 42.74], [-10.35, 0.22, 42.74], [-11.48, 1.32, 41.59], [-9.23, 3.53, 41.59], [-8.1, 0.22, 40.45], [-10.35, 2.43, 40.45], [-6.98, 3.53, 39.31], [-9.23, 1.32, 39.31], [-8.11, 2.43, 38.18], [-10.37, 0.24, 38.17], [-11.49, 1.35, 37.02], [-9.24, 3.54, 37.04], [-8.09, 0.24, 35.94], [-10.38, 2.47, 35.88], [-11.53, 3.62, 34.73], [-9.2, 1.34, 34.81], [-8.15, 2.51, 33.68], [-10.3, 0.26, 33.66], [-9.33, 3.48, 32.55], [-6.98, 1.33, 54.51], [-3.71, 0.11, 54.21], [-5.74, 2.54, 54.22], [-2.47, 3.53, 53.02], [-4.73, 1.33, 53.02], [-3.6, 2.43, 51.86], [-5.85, 0.22, 51.86], [-6.98, 1.32, 50.73], [-4.73, 3.53, 50.73], [-3.6, 0.22, 49.59], [-5.85, 2.43, 49.59], [-2.48, 3.53, 48.45], [-4.73, 1.32, 48.45], [-3.6, 2.43, 47.3], [-5.85, 0.22, 47.3], [-2.48, 1.32, 46.16], [-4.73, 3.53, 46.16], [-3.6, 0.22, 45.02], [-5.85, 2.43, 45.02], [-6.98, 3.53, 43.88], [-4.73, 1.32, 43.88], [-3.6, 2.43, 42.74], [-5.85, 0.22, 42.74], [-6.98, 1.32, 41.59], [-4.73, 3.53, 41.59], [-3.6, 0.22, 40.45], [-5.85, 2.43, 40.45], [-2.48, 3.53, 39.31], [-4.73, 1.32, 39.31], [-3.6, 2.41, 38.17], [-5.84, 0.22, 38.18], [-6.97, 1.33, 37.06], [-4.71, 3.52, 37.03], [-3.57, 0.19, 35.87], [-5.84, 2.41, 35.92], [-6.96, 3.54, 34.8], [-4.72, 1.32, 34.78], [-3.61, 2.37, 33.6], [-5.76, 0.13, 33.68], [-4.6, 3.57, 32.53]], "relaxed_positions_A": [[-11.71, 2.65, 6.93], [-13.51, 4.25, 7.24], [-11.7, 2.06, 9.27], [-13.5, 0.46, 9.57], [-11.71, 3.83, 12.29], [-13.51, 2.24, 12.59], [-11.71, 0.03, 14.66], [-13.51, 1.63, 14.95], [-11.71, 2.78, 17.55], [-13.51, 4.38, 17.85], [-11.71, 2.17, 19.92], [-13.51, 0.58, 20.21], [-11.71, 3.83, 22.81], [-13.51, 2.24, 23.11], [-11.71, 0.03, 25.18], [-13.51, 1.63, 25.47], [-11.29, 3.03, 27.43], [-13.65, -0.0, 28.47], [-11.58, 1.74, 30.16], [-13.34, 0.48, 30.63], [-8.11, 2.65, 6.93], [-9.9, 4.25, 7.24], [-8.1, 2.06, 9.27], [-9.9, 0.46, 9.57], [-8.1, 3.83, 12.29], [-9.91, 2.24, 12.59], [-8.1, 0.03, 14.66], [-9.91, 1.63, 14.95], [-8.1, 2.78, 17.55], [-9.91, 4.38, 17.85], [-8.1, 2.17, 19.92], [-9.91, 0.58, 20.21], [-8.1, 3.83, 22.81], [-9.91, 2.24, 23.11], [-8.1, 0.03, 25.18], [-9.91, 1.63, 25.47], [-7.88, 3.21, 29.03], [-9.74, 0.08, 27.97], [-8.76, -0.09, 31.06], [-10.83, 1.91, 32.21], [-4.5, 2.65, 6.93], [-6.3, 4.25, 7.24], [-4.5, 2.06, 9.27], [-6.3, 0.46, 9.57], [-4.5, 3.83, 12.29], [-6.3, 2.24, 12.59], [-4.5, 0.03, 14.66], [-6.3, 1.63, 14.95], [-4.5, 2.78, 17.55], [-6.3, 4.38, 17.85], [-4.5, 2.17, 19.92], [-6.3, 0.58, 20.21], [-4.5, 3.83, 22.81], [-6.3, 2.24, 23.11], [-4.5, 0.03, 25.18], [-6.3, 1.63, 25.47], [-4.32, 3.55, 28.66], [-6.27, 0.44, 28.48], [-4.77, 2.73, 30.84], [-7.0, 1.42, 31.69], [-0.9, 2.65, 6.93], [-2.7, 4.25, 7.24], [-0.9, 2.06, 9.27], [-2.7, 0.46, 9.57], [-0.9, 3.83, 12.29], [-2.7, 2.24, 12.59], [-0.9, 0.03, 14.66], [-2.7, 1.63, 14.95], [-0.9, 2.78, 17.55], [-2.7, 4.38, 17.85], [-0.9, 2.17, 19.92], [-2.7, 0.58, 20.21], [-0.9, 3.83, 22.81], [-2.7, 2.24, 23.11], [-0.9, 0.03, 25.18], [-2.7, 1.63, 25.47], [-0.94, 3.45, 28.93], [-2.61, 0.65, 29.58], [-0.71, 2.59, 31.12], [-3.03, 0.86, 31.95], [-15.31, 2.65, 6.93], [-17.11, 4.25, 7.24], [-15.31, 2.06, 9.27], [-17.11, 0.46, 9.57], [-15.31, 3.83, 12.29], [-17.11, 2.24, 12.59], [-15.31, 0.03, 14.66], [-17.11, 1.63, 14.95], [-15.31, 2.78, 17.55], [-17.11, 4.38, 17.85], [-15.31, 2.17, 19.92], [-17.11, 0.58, 20.21], [-15.31, 3.83, 22.81], [-17.11, 2.24, 23.11], [-15.31, 0.03, 25.18], [-17.11, 1.63, 25.47], [-15.63, 3.12, 28.24], [-16.97, 0.35, 29.13], [-14.9, 2.29, 31.05], [-16.61, 0.9, 32.04], [-2.48, 1.35, 54.45], [-17.23, 0.12, 54.15], [-1.24, 2.56, 54.15], [-15.99, 3.55, 52.95], [-0.23, 1.34, 52.95], [-17.12, 2.44, 51.8], [-1.36, 0.24, 51.8], [-2.48, 1.34, 50.66], [-0.23, 3.55, 50.66], [-17.12, 0.24, 49.52], [-1.36, 2.44, 49.52], [-15.99, 3.55, 48.38], [-0.23, 1.34, 48.38], [-17.12, 2.44, 47.24], [-1.36, 0.24, 47.24], [-15.99, 1.34, 46.1], [-0.23, 3.55, 46.1], [-17.12, 0.24, 44.95], [-1.36, 2.44, 44.95], [-2.48, 3.55, 43.81], [-0.23, 1.34, 43.81], [-17.12, 2.44, 42.67], [-1.36, 0.24, 42.67], [-2.48, 1.34, 41.53], [-0.23, 3.55, 41.53], [-17.12, 0.24, 40.39], [-1.36, 2.44, 40.39], [-15.99, 3.55, 39.24], [-0.23, 1.34, 39.24], [-17.11, 2.44, 38.1], [-1.36, 0.24, 38.1], [-2.49, 1.34, 36.97], [-0.22, 3.55, 36.97], [-17.12, 0.24, 35.81], [-1.36, 2.45, 35.86], [-2.42, 3.53, 34.68], [-0.28, 1.37, 34.69], [-17.15, 2.49, 33.62], [-1.33, 0.24, 33.49], [-0.06, 3.68, 32.45], [-15.99, 1.35, 54.45], [-12.73, 0.12, 54.15], [-14.75, 2.56, 54.15], [-11.49, 3.55, 52.95], [-13.74, 1.34, 52.95], [-12.61, 2.44, 51.8], [-14.86, 0.24, 51.8], [-15.99, 1.34, 50.66], [-13.74, 3.55, 50.66], [-12.61, 0.24, 49.52], [-14.87, 2.44, 49.52], [-11.49, 3.55, 48.38], [-13.74, 1.34, 48.38], [-12.61, 2.44, 47.24], [-14.87, 0.24, 47.24], [-11.49, 1.34, 46.1], [-13.74, 3.55, 46.1], [-12.61, 0.24, 44.95], [-14.87, 2.44, 44.95], [-15.99, 3.55, 43.81], [-13.74, 1.34, 43.81], [-12.61, 2.44, 42.67], [-14.87, 0.24, 42.67], [-15.99, 1.34, 41.53], [-13.74, 3.55, 41.53], [-12.61, 0.24, 40.39], [-14.87, 2.44, 40.39], [-11.49, 3.55, 39.24], [-13.74, 1.34, 39.24], [-12.62, 2.46, 38.11], [-14.87, 0.23, 38.1], [-15.99, 1.34, 36.96], [-13.74, 3.55, 36.95], [-12.64, 0.28, 35.82], [-14.85, 2.42, 35.81], [-15.96, 3.52, 34.72], [-13.75, 1.34, 34.59], [-12.66, 2.55, 33.46], [-14.9, 0.16, 33.49], [-13.87, 3.5, 32.25], [-11.49, 1.35, 54.45], [-8.22, 0.12, 54.15], [-10.25, 2.56, 54.15], [-6.98, 3.55, 52.95], [-9.24, 1.34, 52.95], [-8.11, 2.44, 51.8], [-10.36, 0.24, 51.8], [-11.49, 1.34, 50.66], [-9.24, 3.55, 50.66], [-8.11, 0.24, 49.52], [-10.36, 2.44, 49.52], [-6.99, 3.55, 48.38], [-9.24, 1.34, 48.38], [-8.11, 2.44, 47.24], [-10.36, 0.24, 47.24], [-6.99, 1.34, 46.1], [-9.24, 3.55, 46.1], [-8.11, 0.24, 44.95], [-10.36, 2.44, 44.95], [-11.49, 3.55, 43.81], [-9.24, 1.34, 43.81], [-8.11, 2.44, 42.67], [-10.36, 0.24, 42.67], [-11.49, 1.34, 41.53], [-9.24, 3.55, 41.53], [-8.11, 0.24, 40.39], [-10.36, 2.44, 40.39], [-6.99, 3.55, 39.24], [-9.24, 1.34, 39.24], [-8.11, 2.44, 38.1], [-10.36, 0.24, 38.09], [-11.5, 1.36, 36.97], [-9.23, 3.55, 36.96], [-8.07, 0.22, 35.83], [-10.38, 2.45, 35.82], [-11.55, 3.6, 34.69], [-9.21, 1.33, 34.74], [-8.11, 2.41, 33.57], [-10.3, 0.19, 33.63], [-9.39, 3.36, 32.52], [-6.99, 1.35, 54.45], [-3.72, 0.12, 54.15], [-5.74, 2.56, 54.15], [-2.48, 3.55, 52.95], [-4.73, 1.34, 52.95], [-3.61, 2.44, 51.8], [-5.86, 0.24, 51.8], [-6.99, 1.34, 50.66], [-4.73, 3.55, 50.66], [-3.61, 0.24, 49.52], [-5.86, 2.44, 49.52], [-2.48, 3.55, 48.38], [-4.73, 1.34, 48.38], [-3.61, 2.44, 47.24], [-5.86, 0.24, 47.24], [-2.48, 1.34, 46.1], [-4.73, 3.55, 46.1], [-3.61, 0.24, 44.95], [-5.86, 2.44, 44.95], [-6.99, 3.55, 43.81], [-4.73, 1.34, 43.81], [-3.61, 2.44, 42.67], [-5.86, 0.24, 42.67], [-6.99, 1.34, 41.53], [-4.73, 3.55, 41.53], [-3.61, 0.24, 40.39], [-5.86, 2.44, 40.39], [-2.48, 3.55, 39.24], [-4.73, 1.34, 39.24], [-3.62, 2.45, 38.1], [-5.85, 0.24, 38.09], [-6.97, 1.35, 36.96], [-4.73, 3.55, 36.93], [-3.6, 0.25, 35.78], [-5.86, 2.45, 35.79], [-6.95, 3.55, 34.62], [-4.75, 1.37, 34.63], [-3.59, 2.5, 33.54], [-5.82, 0.23, 33.41], [-4.44, 3.74, 32.37]], "largest_force_eV_per_A": 0.035}, "notes_on_the_results": {"warnings": ["Alone, the slab of BP has states deep in its gap, as a face that isn't fully reconstructed does. Its bare levels, the dipole and the work may therefore be far from a real surface's.", "The joined cell has next to no gap in r²SCAN, so the offsets depend on how the states there are filled.", "The interface has rearranged, moving an atom of S in GeS by 2.3 Å. The work includes that, and another search could end elsewhere."]}, "run_times": ["structure search with the learned potential PET-MAD and D3 (260 atoms): 786 s on 16 vCPUs (AMD EPYC).", "r²SCAN+rVV10 potentials and edges of a bulk crystal in our DFT code, 2 runs (2 to 8 atoms): 6 s each on 16 vCPUs (Intel Xeon).", "HSE06 band edges of a bulk crystal in our DFT code, 2 runs (2 to 8 atoms): 6 to 7 s each on 16 vCPUs (AMD EPYC, Intel Xeon).", "r²SCAN+rVV10 relaxation of a slab in our DFT code, 5 runs (100 to 260 atoms): 100 to 3,353 s each on 16 vCPUs (AMD EPYC, Intel Xeon).", "r²SCAN+rVV10 single point of a slab in our DFT code, 2 runs (260 atoms): 274 to 329 s each on 60 vCPUs (AMD EPYC).", "r²SCAN+rVV10 single point of a slab in our DFT code, 3 runs (100 to 160 atoms): 78 to 85 s each on 16 vCPUs (AMD EPYC)."]}